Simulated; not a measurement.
{"property": "segregation of a dopant, solute or vacancy to a planar fault", "host": "CdTe", "host_structure": "zinc-blende", "fault": "coherent twin boundary on (1 1 1)", "guest": "F on a site of Te, at a charge of +1", "series": ["Guests on sites of Te at the coherent twin boundary on (1 1 1) in zinc-blende CdTe"], "definition": "A segregation energy is that of the cell with the guest at a site, less that with it at the reference, 9.0 Å from the fault's middle. A negative one means that the fault binds the guest. The twin is a rotated one, which keeps the crystal's polarity. The cell has a uniform background of opposite charge, and no free carriers. The record is for this charge alone, which needn't be the stable one. The fault is polar: in r²SCAN an electron's potential energy steps by +0.008 eV across it, as the height rises towards the cation face. So a positive guest lies 0.008 eV higher anywhere below the fault, until free carriers screen the step. Its energies are shifted to count from the crystal on the other side, with the repeated cell's own field taken out. Every method takes r²SCAN's step, so they agree more than they otherwise would.", "method": "r²SCAN, with plane waves and PAW, in a fixed periodic cell of 240 sites, in which the faults lie 19 Å apart and the guest 16.1 Å from its images. The learned potential PET-MAD, which knows no charge, relaxed 20 starts, with the guest or its neighbours pushed off each site. r²SCAN relaxed every atom, from each ideal site and from a form off it, and from six pushes of the guest or a neighbour, shaken and without symmetry. The plane waves faded out smoothly about a cutoff of 570 eV, with Gaussian smearing of 0.01 eV, and energies are taken to zero width. The k-mesh was 2×2×1, shifted off Γ. The DFT code's search for lower electronic states ran on each final structure, and included magnetic ones. HSE06 and PBEsol repeated the main sites as single points on r²SCAN's structures, at 510 and 510 eV. The structures were scaled by 0.990 for PBEsol, which brings the pure host to that functional's own volume. There is no spin–orbit coupling, and no vibration or temperature. Neighbours are listed out to 3.46 Å, or to 1.22 times the nearest one's distance if that is more.", "known_errors": "No segregation energy has been checked against a measurement. Wider or longer cells moved ten guests' energies by 0.003 eV (3%) on average, and at most by 0.019. A search with about three times the starts, and harder shakes, changed one of 32 cases drawn at random by over 0.01 eV: an interstitial H, by 0.08. None of those guests had a lone pair.", "segregation_energy_on_the_site_nearest_the_fault's_middle_eV": {"r2SCAN": -0.016, "HSE06": -0.013, "PBEsol": -0.019}, "agreement": "The methods agree on the sign. They span 0.006, or 38% of their mean size.", "sites": [{"height_ang": 1.42, "segregation_energy_eV": {"r2SCAN": -0.016, "HSE06": -0.013, "PBEsol": -0.019}, "r2SCAN": {"without_the_guest": {"stacking": "hexagonal", "neighbours_ang": "4 Cd at 2.841", "bader_charge_e": -0.62}, "neighbours_ang": "2 Cd at 2.211", "move_off_the_site_ang": 0.88, "bader_charge_e": -0.79, "gap_on_a_mesh_that_misses_the_band_edges_eV": 1.6}}, {"height_ang": -2.37, "segregation_energy_eV": {"r2SCAN": 0.007, "HSE06": 0.006, "PBEsol": 0.007}, "r2SCAN": {"without_the_guest": {"stacking": "cubic", "neighbours_ang": "4 Cd at 2.841", "bader_charge_e": -0.62}, "neighbours_ang": "1 Cd at 2.207, 1 Cd at 2.212", "move_off_the_site_ang": 0.91, "bader_charge_e": -0.79, "gap_on_a_mesh_that_misses_the_band_edges_eV": 1.6}}, {"height_ang": 5.21, "segregation_energy_eV": {"r2SCAN": -0.003}, "r2SCAN": {"without_the_guest": {"stacking": "cubic", "neighbours_ang": "4 Cd at 2.840", "bader_charge_e": -0.62}, "neighbours_ang": "2 Cd at 2.210", "move_off_the_site_ang": 0.94, "bader_charge_e": -0.79, "gap_on_a_mesh_that_misses_the_band_edges_eV": 1.6}}, {"height_ang": -6.16, "segregation_energy_eV": {"r2SCAN": 0.008}, "r2SCAN": {"without_the_guest": {"stacking": "cubic", "neighbours_ang": "4 Cd at 2.840", "bader_charge_e": -0.62}, "neighbours_ang": "2 Cd at 2.210", "move_off_the_site_ang": 0.91, "bader_charge_e": -0.79, "gap_on_a_mesh_that_misses_the_band_edges_eV": 1.59}}, {"height_ang": 8.99, "role": "the reference", "stands_at_eV": 0.0, "r2SCAN": {"without_the_guest": {"stacking": "cubic", "neighbours_ang": "4 Cd at 2.840", "bader_charge_e": -0.62}, "neighbours_ang": "2 Cd at 2.210", "move_off_the_site_ang": 0.91, "bader_charge_e": -0.79, "gap_on_a_mesh_that_misses_the_band_edges_eV": 1.6}}], "clean_fault_r2SCAN": {"energy_mJ_per_m2": 4.6, "expansion_along_the_normal_ang": 0.01, "volume_for_each_site_ang3": 35.27}, "perfect_crystal_r2SCAN": {"space_group": "F-43m (216)", "unstrained_cell_to_which_the_indices_refer": {"a_ang": 6.558, "b_ang": 6.558, "c_ang": 6.558, "alpha": 90.0, "beta": 90.0, "gamma": 90.0}, "bulk_modulus_at_fixed_shape_and_sites_GPa": 40, "unstrained_gap_eV": 1.17}, "structures_r2SCAN": {"about": "The atoms are those nearest the guest, in Å from it, with z along the fault's normal.", "cell_ang": [[13.911, -8.031, 0.0], [0.0, 16.063, 0.0], [0.0, 0.0, 37.88]], "at_a_height_of_1.42_ang": ["F 0.000 0.000 0.000", "Cd 0.000 -1.855 1.199", "Cd 0.000 0.490 -2.157", "Te 0.000 -2.082 -3.288", "Cd 2.836 2.348 1.657", "Cd -2.837 2.348 1.656", "Te -2.340 -3.260 0.466", "Te 2.340 -3.260 0.466", "Te 2.236 1.963 -3.168", "Te -2.237 1.963 -3.167", "Te 0.000 -1.850 4.087", "Cd 2.361 -3.364 -2.377", "Cd -2.362 -3.364 -2.377", "Te 4.689 0.671 0.485", "Te -4.690 0.670 0.485"], "at_the_reference": ["F 0.000 0.000 0.000", "Cd 0.000 -1.839 1.222", "Cd 0.000 0.515 -2.151", "Te -2.337 -3.241 0.483", "Te 2.337 -3.242 0.483", "Te -2.333 -0.643 -3.237", "Te 2.333 -0.643 -3.237", "Cd 2.836 2.379 1.679", "Cd -2.837 2.379 1.679", "Te 0.000 3.234 -3.116", "Te 0.000 -1.828 4.107", "Cd -2.353 -3.336 -2.356", "Cd 2.353 -3.335 -2.357", "Te 4.684 0.706 0.490", "Te -4.685 0.706 0.490"]}, "run_times": ["r²SCAN relaxation of the perfect crystal, in the DFT code (2 atoms): 9 s on 8 vCPUs (AMD EPYC).", "r²SCAN relaxation of a fault, with single points of it and of the perfect crystal, in the DFT code, 2 runs (20 to 36 atoms): 92 to 257 s each on 16 vCPUs (AMD EPYC).", "a search of a guest's sites and forms on the learned potential PET-MAD (240 atoms): 117 s on 16 vCPUs (AMD EPYC).", "r²SCAN runs of the wide cell without a guest, in the DFT code, 2 runs (240 atoms): 79 to 356 s each on 16 vCPUs (AMD EPYC).", "r²SCAN relaxation and single point of a guest at one site, in the DFT code, 40 runs (240 atoms): 56 to 75 s each on one H100.", "HSE06 single points on r²SCAN's structures, in the DFT code (240 atoms): 356 s on one H100.", "PBEsol search for the perfect crystal's volume, in the DFT code (2 atoms): 4 s on 8 vCPUs (AMD EPYC).", "PBEsol single points on r²SCAN's structures, in the DFT code, 3 runs (240 atoms): 25 to 26 s each on one H100."]}